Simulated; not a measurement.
{"series": "Local modes of v_Sb–H_i in zinc-blende GaSb, by charge", "what_changes": "the charge", "about": "These values are gathered from the members' own records, and the series may have further members that aren't given here. A pair of members is compared in the methods that have both. The methods disagree on it if two put it in opposite orders, each by more than any stated margin, and it's otherwise too close to tell if one is within that margin. Signs are counted likewise. A percentage is null where the mean size is within the margin. Agreement between methods doesn't show that they're right.", "quantities": [{"quantity": "the harmonic wavenumber of the highest local vibrational mode of the defect's light atoms and their neighbours, in cm⁻¹", "methods_and_checks": ["Plane-wave PAW DFT in VASP, by finite displacements, in cells of 64 to 224 sites. Each method relaxes the defect itself, on one fixed lattice. A mode counts as local only outside the host's phonon bands, so a defect with none may still vibrate faster than one whose mode lies in a gap between them. Another method's value is for the mode that is highest in r²SCAN, though it may not be that method's own highest. It's r²SCAN's value times their ratio, which may be from a smaller cell or fewer k-points. A small v is a vacancy. For modes of H, r²SCAN passed a check against 43 measured lines, mostly stretches, in Si, Ge, III–V and II–VI compounds and oxides. Taking the anharmonic fundamental where one is given, it was 3.3% off on average and 12% at worst, and its changes between defects in one host were 15% off, with the right sign in all 61 that were over 3%. Ten of those stretches have only a harmonic value, which was 5% too high on average. With the same anharmonic shifts, HSE06 was about 4% off (mostly too high), PBEsol 6% (mostly too low) and RPBE 3%."], "members": [{"member": "0", "note": "In r²SCAN it lies 685% above the host's phonon bands. The light atom with the largest share is H (99%), which is nearest to Ga at 1.57 Å.", "r²SCAN": 1823.0, "HSE06": 1821.0, "PBEsol": 1697.0, "RPBE": 1724.0}, {"member": "+2", "note": "In r²SCAN it lies 650% above the host's phonon bands. The light atom with the largest share is H (99%), which is nearest to Ga at 1.59 Å.", "r²SCAN": 1740.0, "HSE06": 1741.0, "PBEsol": 1692.0, "RPBE": 1646.0}], "agreement": {"margin": 10.0, "all methods": {"on_each_member's_sign": {"agree": 2, "disagree": 0}, "on_each_pair's_order": {"agree": 0, "disagree": 0, "too_close_to_tell": 1}}, "HSE06 against r²SCAN": {"on_each_member's_sign": {"agree": 2, "disagree": 0}, "on_each_pair's_order": {"agree": 1, "disagree": 0}, "mean_difference": -0.5, "mean_absolute_difference_as_percent_of_the_mean_size": 0.1, "mean_absolute_difference_in_changes_between_members_as_percent_of_their_mean_size": 3.6}, "PBEsol against r²SCAN": {"on_each_member's_sign": {"agree": 2, "disagree": 0}, "on_each_pair's_order": {"agree": 0, "disagree": 0, "too_close_to_tell": 1}, "mean_difference": -87.0, "mean_absolute_difference_as_percent_of_the_mean_size": 4.9, "mean_absolute_difference_in_changes_between_members_as_percent_of_their_mean_size": 94.0}, "RPBE against r²SCAN": {"on_each_member's_sign": {"agree": 2, "disagree": 0}, "on_each_pair's_order": {"agree": 1, "disagree": 0}, "mean_difference": -96.5, "mean_absolute_difference_as_percent_of_the_mean_size": 5.4, "mean_absolute_difference_in_changes_between_members_as_percent_of_their_mean_size": 6.0}}}]}